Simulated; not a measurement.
{"property": "segregation of a dopant, solute or vacancy to a planar fault", "host": "TiSi2", "host_structure": "C54", "fault": "stacking fault on (0 0 1), with a shift of 1/4[1 1 0]", "guest": "O on a site of Si", "series": ["Guests on sites of Si at the stacking fault on (0 0 1), with a shift of 1/4[1 1 0] in C54 TiSi2"], "definition": "A segregation energy is that of the cell with the guest at a site, less that with it at the reference, 11.8 Å from the fault's middle. A negative one means that the fault binds the guest.", "method": "r²SCAN, with plane waves and PAW, in a fixed periodic cell of 108 sites, in which the faults lie 26 Å apart and the guest 8.2 Å from its images. The learned potential PET-MAD, which knows no charge, relaxed 15 starts, with the guest or its neighbours pushed off each site. r²SCAN relaxed every atom, from each ideal site and from a form off it, keeping each start's symmetry. The plane waves faded out smoothly about a cutoff of 540 eV, with Gaussian smearing of 0.2 eV, and energies are taken to zero width. It was relaxed on 3×3×1 k-points, and its energy is on 9×9×2. The DFT code's search for lower electronic states ran on each final structure, on the coarser mesh, and included magnetic ones. PBEsol and RPBE repeated the main sites as single points on r²SCAN's structures, at 510 and 510 eV. The structures were scaled by 0.996 for PBEsol and 1.011 for RPBE, which brings the pure host to that functional's own volume. There is no spin–orbit coupling, and no vibration or temperature. Neighbours are listed out to 3.07 Å, or to 1.22 times the nearest one's distance if that is more.", "known_errors": "These segregation energies haven't been checked against measurements. Wider or longer cells, or denser k-meshes, moved the energies of ten substitutional solutes in nonmagnetic elemental metals by 0.005 eV (5%) on average, and at most by 0.02. Larger cells weren't tried in compounds. A search with three times the starts and no symmetry changed one of 13 cases drawn at random, none of them an interstitial, by over 0.01 eV. That was Ni in TiN, by 0.06, which can leave its site in several directions. A metal's expansion is an estimate, corrected by the finer mesh's stress and a guessed stiffness, and can differ by 0.05 Å from its relaxed structure's.", "doubts": ["Some of these results are doubtful; see the notes after them."], "agreement": "The methods agree on the sign. They span 0.022, or 11% of their mean size.", "sites": [{"height_ang": 1.06, "r2SCAN": {"without_the_guest": {"neighbours_ang": "1 Si at 2.511, 1 Si at 2.549, 1 Ti at 2.569, 1 Ti at 2.574, 1 Si at 2.658, 1 Ti at 2.710, 1 Ti at 2.740, 1 Si at 2.751, 1 Ti at 2.804, 1 Si at 2.846", "bader_charge_e": -0.62}, "neighbours_ang": "1 Si at 1.801, 1 Ti at 1.985, 1 Ti at 2.694, 1 Ti at 2.803, 1 Si at 2.824, 1 Si at 2.849, 1 Ti at 2.874, 1 Si at 2.901, 1 Si at 2.938", "move_off_the_site_ang": 0.78, "bader_charge_e": -1.42, "segregation_on_the_coarser_mesh_eV": -0.227}}, {"height_ang": 3.21, "r2SCAN": {"without_the_guest": {"neighbours_ang": "1 Si at 2.511, 1 Si at 2.539, 1 Ti at 2.551, 1 Ti at 2.558, 1 Si at 2.679, 1 Ti at 2.720, 1 Si at 2.749, 1 Ti at 2.759, 1 Ti at 2.775, 1 Si at 2.826", "bader_charge_e": -0.63}, "neighbours_ang": "1 Ti at 2.069, 1 Ti at 2.174, 1 Ti at 2.198, 1 Si at 2.690, 1 Si at 2.748, 1 Si at 2.868, 1 Si at 2.944, 1 Ti at 2.949, 1 Ti at 2.967, 1 Si at 3.026, 1 Si at 3.045", "move_off_the_site_ang": 0.47, "bader_charge_e": -1.2, "segregation_on_the_coarser_mesh_eV": -0.079}}, {"height_ang": 5.35, "r2SCAN": {"without_the_guest": {"neighbours_ang": "1 Si at 2.518, 1 Si at 2.539, 1 Ti at 2.554, 1 Ti at 2.562, 1 Si at 2.656, 1 Ti at 2.727, 1 Ti at 2.740, 1 Si at 2.786, 1 Ti at 2.786, 1 Si at 2.812", "bader_charge_e": -0.62}, "neighbours_ang": "1 Ti at 2.086, 1 Ti at 2.160, 1 Ti at 2.237, 1 Si at 2.746, 1 Si at 2.757, 1 Si at 2.876, 2 Ti at 2.904, 1 Si at 2.906, 1 Si at 3.016, 1 Si at 3.037", "move_off_the_site_ang": 0.41, "bader_charge_e": -1.2, "segregation_on_the_coarser_mesh_eV": 0.024}}, {"height_ang": 9.62, "r2SCAN": {"without_the_guest": {"neighbours_ang": "2 Si at 2.521, 2 Ti at 2.546, 1 Si at 2.677, 2 Ti at 2.739, 1 Ti at 2.775, 2 Si at 2.787", "bader_charge_e": -0.62}, "neighbours_ang": "1 Si at 1.724, 1 Ti at 1.892, 1 Ti at 2.187, 1 Ti at 2.434, 1 Si at 2.837, 1 Si at 2.903", "move_off_the_site_ang": 1.35, "bader_charge_e": -1.5, "segregation_on_the_coarser_mesh_eV": -0.406}}, {"height_ang": 11.75, "role": "the reference", "stands_at_eV": 0.0, "r2SCAN": {"without_the_guest": {"neighbours_ang": "2 Si at 2.521, 2 Ti at 2.546, 1 Si at 2.675, 2 Ti at 2.738, 1 Ti at 2.777, 2 Si at 2.789", "bader_charge_e": -0.62}, "neighbours_ang": "1 Si at 1.798, 1 Ti at 1.981, 1 Ti at 2.699, 1 Ti at 2.745, 1 Si at 2.811, 1 Si at 2.830, 1 Si at 2.892, 1 Si at 2.904, 1 Ti at 2.970", "move_off_the_site_ang": 0.77, "bader_charge_e": -1.42}}], "relaxation_volume_at_the_reference_from_the_cell's_pressure_r2SCAN_ang3": -0.7, "clean_fault_r2SCAN": {"energy_mJ_per_m2": 186, "expansion_along_the_normal_ang": 0.08, "volume_for_each_site_ang3": 14.01}, "perfect_crystal_r2SCAN": {"space_group": "Fddd (70)", "unstrained_cell_to_which_the_indices_refer": {"a_ang": 8.228, "b_ang": 4.778, "c_ang": 8.523, "alpha": 90.0, "beta": 90.0, "gamma": 90.0}, "bulk_modulus_at_fixed_shape_and_sites_GPa": 151}, "structures_r2SCAN": {"about": "The atoms are those nearest the guest, in Å from it, with z along the fault's normal.", "cell_ang": [[7.115, 4.132, 0.0], [-7.157, 4.132, 0.0], [-1.179, -2.066, 25.653]], "at_a_height_of_1.06_ang": ["O 0.000 0.000 0.000", "Si -1.048 0.538 1.362", "Ti 1.254 -0.790 1.320", "Ti -2.269 1.245 -0.749", "Ti 2.404 1.231 -0.750", "Si 1.301 2.076 1.404", "Si 0.086 2.739 -0.779", "Ti 0.094 -2.779 -0.725", "Si -2.310 -1.573 -0.779", "Si -1.204 -2.267 1.431", "Si 2.569 -1.588 -0.775", "Ti -1.089 -0.782 -2.932", "Si 1.328 0.547 -3.021", "Si -1.091 1.979 -2.905", "Ti -1.116 3.304 1.366", "Ti -1.076 -0.804 3.529", "Si 1.253 -2.064 -2.904", "Si 1.316 0.611 3.491", "Ti -3.451 -0.789 1.370", "Si 3.684 0.566 1.369", "Si -1.123 1.939 3.533", "Si -3.509 1.944 1.378", "Si 1.263 -2.187 3.529", "Si -3.456 0.535 -2.923", "Ti 1.273 3.319 -2.938"], "at_the_reference": ["O 0.000 0.000 0.000", "Si 1.039 -0.559 -1.356", "Ti -1.249 0.797 -1.316", "Ti 2.274 -1.241 0.758", "Ti -2.361 -1.198 0.725", "Si -0.098 -2.700 0.776", "Si -1.316 -2.061 -1.424", "Si 2.321 1.541 0.774", "Si 1.163 2.265 -1.397", "Ti -0.101 2.868 0.764", "Si -2.564 1.542 0.760", "Ti -0.054 -1.201 2.863", "Si -0.118 1.536 2.966", "Si 2.300 0.185 2.874", "Si -2.358 0.184 2.864", "Ti 1.112 -3.305 -1.373", "Ti 1.081 0.810 -3.500", "Si -1.305 -0.598 -3.484", "Ti 3.428 0.793 -1.364", "Si -3.683 -0.584 -1.365", "Si 1.119 -1.940 -3.522", "Si 3.494 -1.916 -1.375", "Si -1.265 2.191 -3.509", "Si 2.292 -2.624 2.889", "Si -2.482 -2.602 2.867"]}, "notes_on_the_results": {"doubts": ["The two farthest sites differ by 0.412 eV, or 193% of the largest energy near the fault, so the reference is that uncertain.", "An atom moved by 1.4 Å, so a defect has left the site by which it's listed.", "The guest lies 0.77 Å off its site at the reference, and not every direction was tried at each site. "]}, "run_times": ["r²SCAN relaxation of the perfect crystal, in the DFT code (6 atoms): 77 s on 8 vCPUs (AMD EPYC).", "a search of a boundary's structures on the learned potential PET-MAD (36 atoms): 45 s on 16 vCPUs (AMD EPYC).", "r²SCAN relaxation of a fault, with single points of it and of the perfect crystal, in the DFT code (36 atoms): 435 s on 16 vCPUs (AMD EPYC).", "a search of a guest's sites and forms on the learned potential PET-MAD (108 atoms): 53 s on 16 vCPUs (AMD EPYC).", "r²SCAN runs of the wide cell without a guest, in the DFT code, 2 runs (108 atoms): 179 to 273 s each on 16 vCPUs (AMD EPYC).", "r²SCAN relaxation and single point of a guest at one site, in the DFT code, 10 runs (108 atoms): 667 to 2,593 s each on 16 vCPUs (AMD EPYC, Intel Xeon, Intel Xeon 6975P-C, Intel Xeon Platinum 8259CL, Intel Xeon Platinum 8488C).", "PBEsol search for the perfect crystal's volume, in the DFT code (6 atoms): 32 s on 8 vCPUs (AMD EPYC).", "PBEsol single points on r²SCAN's structures, in the DFT code, 3 runs (108 atoms): 332 to 857 s each on 16 vCPUs (AMD EPYC, Intel Xeon 6975P-C).", "RPBE search for the perfect crystal's volume, in the DFT code (6 atoms): 28 s on 8 vCPUs (AMD EPYC).", "RPBE single points on r²SCAN's structures, in the DFT code, 3 runs (108 atoms): 369 to 852 s each on 16 vCPUs (AMD EPYC, AMD EPYC 9755)."]}